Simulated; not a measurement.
{"formula": "Y2Ir4InSn3", "space_group": "P-4m2", "property": "Bader charges", "method": {"name": "r²SCAN, with Bader's analysis of the density", "program": "our DFT code", "known_error": "In our tests on over 100 crystals, our DFT code's and VASP's mean charges of an element differed by 0.01 e in the median, and by about 0.3 e at most, in perchlorates, where our DFT code's match a calculation with all the electrons."}, "notes": ["Sites are numbered by element in the order of the structure's list, and are given only where an element's atoms differ by 0.05 e or more.", "A Bader charge is not an oxidation state: in a salt it's usually smaller, and in an alloy it also counts how the atoms share the space.", "Our own script averages the atoms' charges, and gives any maximum of the density on a bond between two like atoms of a non-metal or metalloid to those atoms.", "Electrons between the atoms, as in an electride, count as an atom's unless the density has a maximum there.", "The values leave out spin–orbit coupling."], "values": {"mean_charges_e": {"Y": 1.85, "Ir": -1.39, "In": 0.53, "Sn": 0.45}, "charges_of_unlike_sites_e": {"Ir1": -1.07, "Ir2": -1.07, "Ir3": -1.72}, "mean_basin_volumes_Å3": {"Y": 16.5, "Ir": 25.4, "In": 17.8, "Sn": 18.9}}, "structure": {"cell": {"a": 4.321, "c": 11.21}, "sites": [["Y", "2g", 0, 0.5, 0.2429], ["Ir", "1a", 0, 0, 0], ["Ir", "1b", 0.5, 0.5, 0], ["Ir", "2g", 0, 0.5, 0.6417], ["In", "1c", 0.5, 0.5, 0.5], ["Sn", "1d", 0, 0, 0.5], ["Sn", "2g", 0, 0.5, 0.8693]], "relaxed_in": "r²SCAN", "starting_structure": "a guess, made by putting other elements into a known structure and scaling its cell"}, "ground_state": {"method": "r²SCAN", "program": "our DFT code", "energy_above_hull_meV_per_atom": 116, "magnetic_order": "none"}, "run_times": {"this_property": ["Our DFT code, r²SCAN single point with Bader charges (10 atoms, 384 k-points): 24 s on 4 vCPUs (AMD EPYC)."]}}